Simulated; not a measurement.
{"formula": "MgAl4O7", "space_group": "C2/c", "property": "elastic stiffness", "method": {"name": "r²SCAN, from the stresses under strains of about 1% with the atoms relaxed, at 0 K", "program": "dft", "known_error": "In our tests of r²SCAN on semiconductors and insulators without moments, the bulk modulus was typically 6% from the measured one (167 crystals), and the shear modulus 4%, mostly too high (57)."}, "notes": ["The constants are the independent ones, in Voigt's notation, with x along a and y in the plane of a and b.", "The first three moduli are a polycrystal's, as Hill's means of Reuss's and Voigt's bounds, and they give the sound speeds and the Debye temperature. The hydrostatic bulk modulus is a single crystal's, in the limit of zero pressure. The minimum conductivity is Cahill's estimate of what vibrations alone would carry in the same solid fully disordered, at high temperature, and isn't the crystal's.", "An elastically stable crystal can still have unstable vibrations.", "The remaining notes are on the crystal's structure and ground state.", "The gap in r²SCAN is typically 20 to 30% too narrow, by our tests."], "structure": {"cell": {"a": 12.331, "b": 8.648, "c": 5.273, "beta": 105.94}, "sites": [["Mg", "4e", 0, 0.2132, 0.25], ["Al", "8f", 0.1203, 0.4377, 0.7106], ["Al", "8f", 0.1509, 0.0832, 0.8284], ["O", "4e", 0, 0.4599, 0.25], ["O", "8f", 0.1067, 0.2442, 0.6259], ["O", "8f", 0.1078, 0.0786, 0.12], ["O", "8f", 0.1988, 0.4428, 0.0522]], "relaxed_in": "r²SCAN", "starting_structure": "a guess, made by putting other elements into another crystal's structure, and relaxing or resizing it with learned potentials"}, "values": {"bulk_modulus_GPa": 141, "shear_modulus_GPa": 59.3, "young_modulus_GPa": 156, "poisson_ratio": 0.32, "elastically_stable": true, "elastic_constants_GPa": {"C11": 220, "C12": 84.1, "C13": 90.5, "C22": 235, "C23": 118, "C33": 230, "C44": 85.6, "C55": 75.2, "C66": 37.6, "C15": 13.7, "C25": 8.8, "C35": -37.1, "C46": 19.9}, "density_g_per_cm3": 3.0, "hydrostatic_bulk_modulus_GPa": 140, "bulk_modulus_bounds_GPa": [140, 141], "shear_modulus_bounds_GPa": [52.9, 65.8], "universal_anisotropy_index": 1.2, "bulk_over_shear_modulus": 2.37, "young_moduli_along_x_y_z_GPa": [168, 159, 132], "linear_compressibilities_along_x_y_z_per_TPa": [2.81, 2.13, 2.2], "longitudinal_sound_speed_km_per_s": 8.56, "transverse_sound_speed_km_per_s": 4.45, "mean_sound_speed_km_per_s": 4.98, "debye_temperature_K": 661, "minimum_lattice_thermal_conductivity_W_per_m_K": 1.9}, "measured": ["Measured on MgAl4O7 (spinel, Fd-3m): density 3.63 g/cm³ (synthetic, alumina-rich)."], "ground_state": {"method": "r²SCAN", "program": "dft", "energy_above_hull_meV_per_atom": 54, "magnetic_order": "none"}, "run_times": {"this_property": ["r²SCAN relaxation in a fixed cell for the elastic constants, 9 runs (24 atoms, 75 k-points): from 11 s (2 steps) to 29 s (5 steps) on 16 vCPUs (AMD EPYC), summing to 2.4 min."]}}